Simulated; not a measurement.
{"material": "Pnma Ni₂Si(101) on R-3m RbPrSe₂(0001)", "family": "metals on semiconductors and insulators", "design": {"substrate": "RbPrSe2", "film": "Ni2Si", "fit": 1}, "method": "One abrupt interface between two stoichiometric slabs in vacuum, at 0 K, with the film strained to the substrate. Indices are on the axes of each space group's standard setting. Each crystal was relaxed beforehand in r²SCAN+rVV10 in VASP. The learned potential PET-MAD ranked its faces and endings, and with D3 chose the arrangement, and but for magnetic metals and some other magnets set the film's thinning and inner displacements and each slab's far face, which DFT holds as they are. r²SCAN+rVV10 in our DFT code (PAW, 480 eV, dipole correction) relaxed up to 6 Å on each side of the interface, and the same atoms of each slab alone, for up to three pairs of endings. The values are those of the pair with the highest work of separation less the cost of its two cuts, which is the potential's less what the bare slabs gain in DFT. Band edges are those of the unstrained bulk crystals in HSE06, plus any spin–orbit shift from r²SCAN in VASP, lined up by the atoms' potentials in each slab's middle, and followed to the interface along any field there.", "check_against_measurements": {"summary": "The barriers were compared with published measurements on 249 pairs, whatever face was measured and with a pair's two barriers related by its measured gap, and were 0.45 eV off for electrons and 0.53 for holes (root mean square), with the largest misses on wide gaps. Their differences between two substrates under one metal beat predicting none, though for electrons only narrowly without the gaps of over 5 eV, but those between two metals on one substrate didn't: they were 0.44 eV off against 0.38, though 70% of those measured at 0.2 eV or more had the right sign. The works were compared with those of 62 pairs, mostly from liquid drops on ceramics or glass and then raised by 28% (the median by which the solid metals' calculated surface energies exceed their liquids' measured surface tensions), and were 0.76 J/m² too high on average, most of all on nitrides, SiC and diamond, and their differences were worse than predicting none (1.04 against 0.54 J/m²). The dipole is unchecked. Where two metals' barriers were calculated to differ by 0.65 eV or more, the measured difference was typically a third of that, so a ranking of metals is the calculation's, and may not hold in real contacts. The 25 electron barriers that were calculated at 0.6 eV or less, with 1.5 eV or more for holes, were 0.5 eV too low on average. About a fifth of the library was added after this comparison: most of its magnets, ordered alloys and semimetals, every crystal of over 24 atoms, and those with Pr, Nd or a noble gas. Eleven electron barriers with those metals, seven of them Cr's, were then 0.77 eV off, or 0.43 without Cr on BN, which was 2.2 eV too low. Three more were stopped unfinished.", "properties": {"electron barrier": {"bar": "missed, with an error in a change of substrate of 0.63 eV, against a bar of 0.40 and 1.31 for predicting no change", "least_change_taken_as_resolved": "0.65 eV"}, "hole barrier": {"bar": "missed, with an error in a change of substrate of 0.80 eV, against a bar of 0.40 and 1.71 for predicting no change", "least_change_taken_as_resolved": "0.8 eV"}}, "failed": {"a barrier's change between two metals on one substrate": "an error of 0.44 eV, against a bar of 0.40 and 0.38 for predicting no change", "work of separation": "an error in a change of 1.04 J/m², against a bar of 0.45 and 0.54 for predicting no change"}}, "known_limit": "Against measurements of liquid metals on crystals with a gap, this method's works of separation did worse than predicting no change. They are those of ideal, clean faces, and can be many times the measured ones, above all on diamond, SiC and nitrides.", "warnings": ["The 4f electrons of Pr are held in the core, as for a trivalent atom, by pslibrary's PAW files with an added f projector that was set by agreement with VASP.", "In real RbPrSe₂, 4f levels can lie inside this gap, which may then be narrower, and neither code has them.", "Nothing tests how far the two crystals would react in time, or whether this interface could be grown. Other faces, endings or oxygen contents can give very different values."], "caution": "Some of these results are doubtful; see the notes after them.", "substrate": {"formula": "RbPrSe2", "space_group": "R-3m", "lattice_lengths_A": [4.378, 4.378, 23.768], "face": "(0001)", "cells_in_the_ending": 2, "outer_planes_before_relaxing": "Rb, Se₂ at 2.3 Å", "on_the_relaxed_bare_face": "each element's outermost atom lies at a depth of 0.0 Å for Rb, 2.0 Å for Se and 3.6 Å for Pr", "hse06_gap_eV": 2.51, "r2scan_rvv10_gap_without_spin_orbit_coupling_eV": 2.19, "spin_orbit_coupling_included": true, "bare_ionisation_energy_eV": 2.3, "bare_electron_affinity_eV": -0.22}, "film": {"formula": "Ni2Si", "space_group": "Pnma", "lattice_lengths_A": [4.913, 3.698, 6.996], "face": "(101)", "cells_in_the_ending": 1, "outer_planes_before_relaxing": "NiSi, Ni₂ at 0.5 Å, NiSi at 1.0 Å, NiSi at 2.1 Å", "on_the_relaxed_bare_face": "each element's outermost atom lies at a depth of 0.0 Å for Ni and 0.2 Å for Si", "note": "The lattice lengths are the unstrained crystal's, and the bare levels the strained film's.", "bare_work_function_eV": 4.9}, "fit": "2 cells of Ni₂Si(101) on 4 of RbPrSe₂(0001), with [010] along [1-100], in 66.4 Å² and 120 atoms; the film is strained by +2.5% and +2.4% in the plane and −2.7% along its normal", "values": {"electron_barrier_eV": 2.44, "hole_barrier_eV": 0.08, "work_of_separation_J_per_m2": 0.36, "shortest_distance_across_A": 3.29, "interface_dipole_eV": 2.68}, "standard_errors": {"work_of_separation_J_per_m2": 0.01, "electron_barrier_eV": 0.2, "hole_barrier_eV": 0.2, "interface_dipole_eV": 0.2, "shortest_distance_across_A": 0.02}, "definitions": {"electron_barrier_eV": "The substrate's conduction edge less the Fermi level.", "hole_barrier_eV": "The Fermi level less the substrate's valence edge.", "work_of_separation_J_per_m2": "The energy to part the interface into two relaxed slabs, with the film still strained.", "shortest_distance_across_A": "The shortest distance between an atom of the substrate and one of the film.", "interface_dipole_eV": "How far joining raises the film's levels against the substrate's, from where a common vacuum level puts them.", "standard_errors": "Rough allowances for tied endings, a field in a slab, charge in r²SCAN's bands or a semimetal's gap on the k-mesh. They aren't statistical, and leave out the method's own error."}, "search": ["the learned potential PET-MAD, with D3's dispersion, relaxed 32 placings of 3 pairs of endings, and has a work of separation of 0.51 J/m² for this one", "RbPrSe₂(0001) is made neutral by a partly filled outer plane, and ends, before relaxing and in 2 cells of its face, in Rb, Se₂ at 2.3 Å", "Ni₂Si ends, before relaxing and in one cell of its face, in NiSi, Ni₂ at 0.5 Å, NiSi at 1.0 Å, NiSi at 2.1 Å", "the potential has no spin, and was given La in place of Pr"], "other_endings": ["in the same DFT with Ni₂Si ending in NiSi, Ni₂Si at 0.7 Å, Ni at 1.2 Å, NiSi at 2.2 Å, which ranks 0.04 J/m² behind: electron barrier 2.44 eV, hole barrier 0.07 eV, dipole +2.74 eV and work of separation 0.35 J/m², with a bare work function of 4.97 eV for Ni₂Si and Ni–Rb nearest across (its joined cell's furthest atom, of Si, moved 0.32 Å; less sure, for charge in r²SCAN's own bands)", "in the same DFT with Ni₂Si ending in Ni₂Si, NiSi at 0.8 Å, NiSi at 1.8 Å, Ni₂Si at 2.4 Å, which ranks 0.22 J/m² behind: electron barrier 2.44 eV, hole barrier 0.07 eV, dipole +2.41 eV and work of separation 0.31 J/m², with a bare work function of 4.64 eV for Ni₂Si and Ni–Rb nearest across (its joined cell's furthest atom, of Ni, moved 0.55 Å; less sure, for charge in r²SCAN's own bands)", "another pair of endings ties with the first, in this ranking or in the potential's alone, so its values could have come first"], "bonding": "shortest distance across 3.29 Å (Ni–Rb, the film's atom first); contacts within 1.17 times their covalent radii and 0.7 Å of both atoms' shortest: Ni–Rb 6.0 per nm² at 3.29–3.80 Å, Si–Rb 3.0 per nm² at 3.62–3.68 Å", "structure": {"cell_A": [[-6.567, -3.791, 0.0], [4.378, -7.583, 0.0], [0.0, 0.0, 50.4]], "symbols": "Rb Se Se Pr Pr Se Se Rb Rb Se Se Pr Pr Se Se Rb Rb Se Se Pr Pr Se Se Rb Rb Se Se Pr Pr Se Se Rb Rb Se Se Pr Pr Se Se Rb Rb Se Se Pr Pr Se Se Rb Ni Si Ni Ni Ni Si Si Ni Ni Ni Si Ni Ni Si Ni Ni Ni Si Si Ni Ni Ni Si Ni Ni Si Ni Ni Ni Si Si Ni Ni Ni Si Ni Ni Si Ni Ni Ni Si Si Ni Ni Ni Si Ni Ni Si Ni Ni Ni Si Si Ni Ni Ni Si Ni Ni Si Ni Ni Ni Si Si Ni Ni Ni Si Ni", "substrate_atoms": 48, "positions_from_the_learned_potential_A": [[-2.22, -3.81, 7.01], [-4.38, -5.06, 9.06], [2.18, -8.85, 9.03], [0.02, -2.52, 10.66], [-0.02, -10.12, 10.69], [-2.19, -3.79, 12.32], [-6.57, -3.79, 12.32], [-2.19, -1.26, 14.66], [-4.38, -5.06, 14.66], [-4.38, -2.53, 17.0], [0.0, -2.53, 17.0], [-6.57, -3.79, 18.62], [-2.19, -3.79, 18.62], [-2.19, -1.26, 20.24], [-4.38, -5.06, 20.24], [0.0, -2.53, 22.58], [-4.38, -2.53, 22.58], [-2.21, -3.8, 24.83], [-2.17, -11.35, 24.84], [-4.39, -5.05, 26.56], [2.2, -8.83, 26.46], [-0.01, -2.52, 28.03], [0.02, -10.07, 28.1], [-2.14, -3.69, 30.27], [-0.03, -7.6, 7.01], [-2.19, -8.85, 9.06], [-0.01, -5.06, 9.03], [2.21, -6.31, 10.66], [-2.21, -6.33, 10.69], [0.0, -7.58, 12.32], [-4.38, -7.58, 12.32], [0.0, -5.06, 14.66], [-2.19, -8.85, 14.66], [-2.19, -6.32, 17.0], [2.19, -6.32, 17.0], [-4.38, -7.58, 18.62], [0.0, -7.58, 18.62], [0.0, -5.06, 20.24], [-2.19, -8.85, 20.24], [2.19, -6.32, 22.58], [-2.19, -6.32, 22.58], [-0.03, -7.58, 24.83], [-4.36, -7.56, 24.85], [-2.21, -8.84, 26.56], [0.01, -5.04, 26.48], [2.17, -6.33, 28.04], [-2.18, -6.29, 28.12], [0.06, -7.51, 30.29], [3.11, -5.98, 43.39], [-0.47, -3.57, 43.13], [0.55, -1.54, 43.01], [2.26, -8.31, 43.09], [1.82, -3.76, 42.77], [0.97, -6.07, 42.7], [3.94, -7.42, 41.82], [-1.24, -2.24, 41.36], [2.74, -5.35, 41.1], [0.14, -4.64, 41.03], [1.09, -2.49, 40.89], [1.94, -7.76, 40.6], [0.08, -0.74, 39.75], [0.97, -6.08, 39.42], [1.92, -3.94, 39.25], [-0.72, -3.16, 39.18], [3.25, -6.25, 38.86], [-1.9, -1.11, 38.58], [0.98, -2.3, 37.86], [0.23, -4.79, 37.57], [-0.18, -0.29, 37.26], [1.57, -7.11, 37.19], [2.52, -4.97, 37.0], [-0.98, -2.7, 36.7], [1.53, -3.27, 35.86], [2.39, -8.54, 35.54], [3.34, -6.4, 35.4], [0.75, -5.7, 35.35], [0.35, -1.2, 35.09], [-0.44, -3.62, 34.63], [2.55, -5.0, 33.69], [1.66, -7.29, 33.65], [1.21, -2.71, 33.35], [-1.42, -1.92, 33.43], [3.96, -7.47, 33.29], [0.4, -5.04, 33.05], [-0.18, -7.88, 43.39], [-3.76, -5.47, 43.13], [-2.74, -3.44, 43.01], [-1.02, -10.21, 43.09], [-1.46, -5.65, 42.77], [-2.31, -7.96, 42.7], [0.65, -9.31, 41.82], [-4.52, -4.14, 41.36], [-0.54, -7.25, 41.1], [-3.14, -6.54, 41.03], [-2.19, -4.39, 40.89], [-1.34, -9.66, 40.6], [-3.2, -2.64, 39.75], [-2.31, -7.98, 39.42], [-1.36, -5.83, 39.25], [-4.0, -5.05, 39.18], [-0.03, -8.14, 38.86], [-5.18, -3.0, 38.58], [-2.31, -4.19, 37.87], [-3.06, -6.69, 37.56], [-3.47, -2.18, 37.25], [-1.72, -9.0, 37.18], [-0.76, -6.87, 37.01], [-4.26, -4.6, 36.69], [-1.75, -5.17, 35.88], [-0.89, -10.44, 35.54], [0.06, -8.29, 35.39], [-2.56, -7.6, 35.32], [-2.93, -3.12, 35.09], [-3.73, -5.54, 34.62], [-0.79, -6.82, 33.75], [-1.61, -9.17, 33.64], [-2.04, -4.65, 33.39], [-4.71, -3.83, 33.43], [0.69, -9.39, 33.32], [-2.92, -6.95, 33.01]], "relaxed_positions_A": [[-2.22, -3.81, 7.01], [-4.38, -5.06, 9.06], [2.18, -8.85, 9.03], [0.02, -2.52, 10.66], [-0.02, -10.12, 10.69], [-2.19, -3.79, 12.32], [-6.57, -3.79, 12.32], [-2.19, -1.26, 14.66], [-4.38, -5.06, 14.66], [-4.38, -2.53, 17.0], [0.0, -2.53, 17.0], [-6.57, -3.79, 18.62], [-2.19, -3.79, 18.62], [-2.19, -1.26, 20.24], [-4.38, -5.06, 20.24], [0.0, -2.53, 22.58], [-4.38, -2.53, 22.58], [-2.2, -3.79, 24.89], [-2.17, -11.35, 24.9], [-4.4, -5.04, 26.56], [2.2, -8.82, 26.51], [-0.01, -2.52, 28.1], [0.01, -10.08, 28.12], [-2.18, -3.74, 30.26], [-0.03, -7.6, 7.01], [-2.19, -8.85, 9.06], [-0.01, -5.06, 9.03], [2.21, -6.31, 10.66], [-2.21, -6.33, 10.69], [0.0, -7.58, 12.32], [-4.38, -7.58, 12.32], [0.0, -5.06, 14.66], [-2.19, -8.85, 14.66], [-2.19, -6.32, 17.0], [2.19, -6.32, 17.0], [-4.38, -7.58, 18.62], [0.0, -7.58, 18.62], [0.0, -5.06, 20.24], [-2.19, -8.85, 20.24], [2.19, -6.32, 22.58], [-2.19, -6.32, 22.58], [-0.02, -7.58, 24.89], [-4.36, -7.56, 24.9], [-2.21, -8.84, 26.56], [0.01, -5.03, 26.51], [2.18, -6.31, 28.1], [-2.18, -6.29, 28.13], [0.01, -7.53, 30.26], [3.1, -5.97, 43.44], [-0.48, -3.56, 43.18], [0.53, -1.53, 43.05], [2.25, -8.3, 43.13], [1.81, -3.75, 42.82], [0.96, -6.06, 42.75], [3.92, -7.41, 41.87], [-1.25, -2.23, 41.4], [2.73, -5.34, 41.15], [0.13, -4.63, 41.07], [1.08, -2.48, 40.94], [1.93, -7.75, 40.64], [0.07, -0.73, 39.79], [0.96, -6.07, 39.47], [1.91, -3.93, 39.3], [-0.73, -3.15, 39.23], [3.24, -6.23, 38.91], [-1.91, -1.09, 38.63], [0.99, -2.33, 37.88], [0.24, -4.82, 37.6], [-0.17, -0.32, 37.3], [1.56, -7.11, 37.21], [2.52, -4.98, 36.98], [-0.97, -2.73, 36.71], [1.52, -3.25, 35.88], [2.39, -8.55, 35.59], [3.35, -6.42, 35.39], [0.75, -5.69, 35.34], [0.32, -1.16, 35.07], [-0.43, -3.65, 34.63], [2.54, -5.01, 33.68], [1.68, -7.32, 33.67], [1.2, -2.71, 33.37], [-1.43, -1.91, 33.44], [3.96, -7.46, 33.24], [0.4, -5.07, 33.03], [-0.19, -7.87, 43.44], [-3.77, -5.46, 43.18], [-2.75, -3.43, 43.05], [-1.03, -10.2, 43.13], [-1.47, -5.64, 42.82], [-2.33, -7.95, 42.75], [0.64, -9.3, 41.87], [-4.54, -4.13, 41.4], [-0.55, -7.24, 41.15], [-3.15, -6.53, 41.07], [-2.2, -4.38, 40.94], [-1.35, -9.65, 40.64], [-3.21, -2.63, 39.79], [-2.32, -7.96, 39.47], [-1.37, -5.82, 39.3], [-4.01, -5.04, 39.23], [-0.04, -8.13, 38.91], [-5.19, -2.99, 38.63], [-2.3, -4.22, 37.88], [-3.05, -6.72, 37.59], [-3.45, -2.21, 37.3], [-1.72, -9.01, 37.2], [-0.76, -6.88, 36.99], [-4.25, -4.62, 36.7], [-1.75, -5.16, 35.9], [-0.89, -10.45, 35.59], [0.07, -8.31, 35.39], [-2.55, -7.6, 35.32], [-2.95, -3.08, 35.08], [-3.73, -5.56, 34.62], [-0.8, -6.82, 33.77], [-1.6, -9.22, 33.67], [-2.05, -4.65, 33.42], [-4.72, -3.82, 33.43], [0.68, -9.39, 33.3], [-2.91, -6.98, 33.01]], "largest_force_eV_per_A": 0.023}, "notes_on_the_results": {"warnings": ["RbPrSe₂'s bare levels, and so the dipole, are those of its partly filled plane, and may be far from a real surface's. So may the line-up, where the crystals hardly bond.", "The Fermi level has reached r²SCAN's own valence band, whose carriers hold it back, so the barriers are less sure. The edges are read just behind the relaxed atoms."]}, "run_times": ["structure search with the learned potential PET-MAD and D3 (120 atoms): 276 s on 16 vCPUs (AMD EPYC).", "r²SCAN+rVV10 potentials and edges of a bulk crystal in our DFT code (4 atoms): 6 s on 16 vCPUs (AMD EPYC).", "HSE06 band edges of a bulk crystal in our DFT code (4 atoms): 21 s on 16 vCPUs (AMD EPYC).", "r²SCAN+rVV10 relaxation of a slab in our DFT code, 7 runs (48 to 120 atoms): 49 to 408 s each on 16 vCPUs (Intel Xeon).", "r²SCAN+rVV10 single point of a slab in our DFT code, 7 runs (48 to 120 atoms): 91 to 625 s each on 16 vCPUs (Intel Xeon)."]}